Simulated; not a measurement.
{"property": "energy of slip along a plane", "host": "RuSi", "host_structure": "B2", "slip": "slip by [0 0 1] on (1 0 0)", "series": ["The slip by [0 0 1] on (1 0 0) in B2 crystals", "Slip in B2 RuSi"], "definition": "It's the generalised stacking-fault energy: the excess over the perfect crystal, for each unit of area, as the crystal above a plane slips on that below. Its highest value is the unstable fault energy, and isn't a dislocation's Peierls barrier. On the straight path the atoms and the cell relax only along the normal. Its second half mirrors its first. No atom relaxes along the vector, and the plane keeps its smallest cell, so a lower route may exist.", "method": "r²SCAN, with plane waves and PAW, in a leaning periodic cell of 16 atoms with no vacuum, and one slip plane in its 23 Å. The learned potential PET-MAD mapped 121 shifts, up to 1.0 Å to either side of the straight path. It found no route over 4% lower, and r²SCAN's top fell by under 2% when it was shaken and freed sideways. The plane waves faded out smoothly about a cutoff of 450 eV, with Gaussian smearing of 0.2 eV, and energies are taken to zero width. It was relaxed on 11×11×1 (generalised) k-points, and its energy is on 19×19×2 (generalised). The DFT code's search for lower electronic states ran on each final structure, and included magnetic ones. PBEsol, RPBE and LDA repeated the highest points as single points on r²SCAN's structures, at 360, 360 and 360 eV. The structures were scaled by 0.999 for PBEsol, 1.012 for RPBE and 0.993 for LDA, which brings the pure host to that functional's own volume. There is no spin–orbit coupling, and no vibration or temperature. Neighbours are listed out to 3.08 Å, or to 1.22 times the nearest one's distance if that is more.", "known_errors": "The energy of slip hasn't been checked against measurements. Cells half as long again moved six curves' tops by 0.3% on average. A search on a wider grid, with about four times the points, found no lower unbroken path for any of 20 curves drawn at random.", "geometry_r2SCAN": {"vector_in_the_printed_cells_ang": [0.0, -2.914, 0.0], "its_length_ang": 2.914, "gap_between_the_atomic_planes_ang": 1.457}, "straight_path": {"highest_energy_mJ_per_m2": {"r2SCAN": 1253, "PBEsol": 1402, "RPBE": 1155, "LDA": 1387}, "agreement": "The methods agree on the sign. They span 247, or 19% of their mean size.", "its_share_of_the_vector": 0.5, "steepest_slope_r2SCAN_GPa": 16.19, "curve_r2SCAN": {"share_of_the_vector": [0.1, 0.2, 0.3, 0.4, 0.5], "energy_mJ_per_m2": [227, 672, 1100, 1237, 1253], "restoring_stress_GPa": [13.51, 15.27, 10.24, 1.35, 0.0], "expansion_along_the_normal_ang": [0.02, 0.09, 0.22, 0.39, 0.42], "shortest_distance_across_the_plane_ang": ["Ru–Si 2.41", "Ru–Si 2.37", "Ru–Si 2.38", "Ru–Si 2.43", "Ru–Si 2.43"]}, "at_the_highest_point_r2SCAN": {"on_the_coarser_mesh_mJ_per_m2": 1124, "nearest_inequivalent_atoms": [{"element": "Ru", "height_ang": -3.85, "neighbours_ang": "4 Si at 2.475, 4 Si at 2.602, 1 Ru at 2.877, 1 Ru at 2.894, 4 Ru at 2.914", "bader_charge_e": -0.78}, {"element": "Si", "height_ang": -2.26, "neighbours_ang": "4 Ru at 2.430, 4 Ru at 2.602, 4 Si at 2.914, 1 Si at 2.961", "bader_charge_e": 0.88}, {"element": "Ru", "height_ang": -0.98, "neighbours_ang": "6 Si at 2.431, 1 Ru at 2.877, 4 Ru at 2.914", "bader_charge_e": -0.8}, {"element": "Si", "height_ang": 0.98, "neighbours_ang": "2 Ru at 2.434, 4 Ru at 2.533, 5 Si at 2.915", "bader_charge_e": 0.59}, {"element": "Ru", "height_ang": 2.45, "neighbours_ang": "4 Si at 2.516, 4 Si at 2.533, 4 Ru at 2.914, 1 Ru at 2.921", "bader_charge_e": -0.8}, {"element": "Si", "height_ang": 3.89, "neighbours_ang": "4 Ru at 2.516, 4 Ru at 2.535, 5 Si at 2.915, 1 Si at 2.923", "bader_charge_e": 0.76}], "cell_ang": [[2.914, 0.0, 0.0], [0.0, 2.914, 0.0], [0.0, -1.457, 23.727]], "atoms_ang": ["Si 1.457 1.457 0.705", "Ru 0.000 0.000 2.139", "Si 1.457 1.457 3.627", "Ru 0.000 0.000 5.037", "Si 1.457 1.457 6.559", "Ru 0.000 0.000 7.931", "Si 1.457 1.457 9.520", "Ru 0.000 0.000 10.808", "Si 1.457 0.000 12.758", "Ru 0.000 1.457 14.232", "Si 1.457 0.000 15.676", "Ru 0.000 1.457 17.153", "Si 1.457 0.000 18.599", "Ru 0.000 1.457 20.056", "Si 1.457 0.000 21.516", "Ru 0.000 1.457 22.962"]}}, "perfect_crystal_r2SCAN": {"space_group": "Pm-3m (221)", "unstrained_cell_to_which_the_indices_refer": {"a_ang": 2.914, "b_ang": 2.914, "c_ang": 2.914, "alpha": 90.0, "beta": 90.0, "gamma": 90.0}, "bulk_modulus_at_fixed_shape_and_sites_GPa": 279, "atoms": [{"element": "Si", "neighbours_ang": "8 Ru at 2.523, 6 Si at 2.914", "bader_charge_e": 0.77}, {"element": "Ru", "neighbours_ang": "8 Si at 2.523, 6 Ru at 2.914", "bader_charge_e": -0.77}]}, "run_times": ["r²SCAN relaxation of the perfect crystal, in the DFT code (2 atoms): 16 s on 8 vCPUs (AMD EPYC).", "a search of paths of slip on the learned potential PET-MAD (8 atoms): 33 s on 16 vCPUs (AMD EPYC).", "r²SCAN single points of the perfect crystal, in the DFT code (16 atoms): 44 s on 8 vCPUs (AMD EPYC).", "r²SCAN relaxations and single points along a slip, in the DFT code, 2 runs (16 atoms): 135 to 363 s each on 16 vCPUs (AMD EPYC).", "PBEsol search for the perfect crystal's volume, in the DFT code (2 atoms): 4 s on 8 vCPUs (AMD EPYC).", "PBEsol single points on r²SCAN's structures, in the DFT code (16 atoms): 35 s on 16 vCPUs (AMD EPYC).", "RPBE search for the perfect crystal's volume, in the DFT code (2 atoms): 6 s on 8 vCPUs (AMD EPYC).", "RPBE single points on r²SCAN's structures, in the DFT code (16 atoms): 37 s on 16 vCPUs (AMD EPYC).", "LDA search for the perfect crystal's volume, in the DFT code (2 atoms): 5 s on 8 vCPUs (AMD EPYC).", "LDA single points on r²SCAN's structures, in the DFT code (16 atoms): 33 s on 16 vCPUs (AMD EPYC)."]}